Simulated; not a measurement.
{"formula": "Zn2MnTe3", "space_group": "P3m1", "property": "altermagnetism and spin splitting", "method": {"name": "r²SCAN+rVV10", "program": "dft", "known_error": "Its classing of a given order agreed with a second analysis for all 137 antiferromagnets in our tests, so it is as sure as the calculated order and structure."}, "notes": ["These values belong to the calculated collinear order, which may well not be the real one, and another order would have others.", "The values leave out spin–orbit coupling.", "The remaining notes are on the crystal's structure and ground state.", "A non-collinear magnetic order, of which none was calculated, may be lower.", "Without a U, the gap in r²SCAN+rVV10 of a compound with moments on an open d shell can be several times too narrow.", "With spin–orbit coupling a gap in r²SCAN+rVV10 is usually too narrow, so it needn't be nearer the real one than the gap without.", "r²SCAN+rVV10 can choose the wrong magnetic order, or give one to a crystal that really has none."], "caution": "The crystal's structure or ground state is in some doubt; see the notes after the results.", "structure": {"cell": {"a": 4.329, "c": 10.726}, "sites": [["Zn", "1a", 0, 0, 0], ["Zn", "1b", "1/3", "2/3", 0.3252], ["Mn", "1c", "2/3", "1/3", 0.6604], ["Te", "1a", 0, 0, 0.7537], ["Te", "1b", "1/3", "2/3", 0.0796], ["Te", "1c", "2/3", "1/3", 0.407]], "relaxed_in": "r²SCAN+rVV10", "starting_structure": "a guess, made by putting other elements into another crystal's structure, and relaxing or resizing it with learned potentials"}, "values": {"is_altermagnet": false, "largest_spin_moment_within_a_sphere_μB": 4.31}, "ground_state": {"method": "r²SCAN+rVV10", "program": "dft", "energy_above_hull_meV_per_atom": 18, "magnetic_order": "antiferromagnetic"}, "notes_on_the_results": {"notes": ["In the calculated order, spins are opposed in 2/3 of the Mn–Mn pairs at 4.33 Å. The real crystal's pattern can be another.", "It isn't an altermagnet, since a translation takes one spin's atoms to the other's, which makes the two spins' bands the same at every k-point. None of the orders that were searched is one.", "The remaining notes are on the crystal's structure and ground state.", "In its magnetic order, a distortion strains the crystal by up to 0.3%, which is averaged out in the structure that is given."]}}